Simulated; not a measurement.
{"formula": "Sr2Ga2SiO7", "space_group": "P2_1", "property": "dielectric response", "method": {"name": "r²SCAN perturbation theory, at 0 K", "program": "dft", "known_error": "In our tests against measurements, in r²SCAN, electronic permittivities of main-group and closed-shell compounds were typically 4% too high (65 crystals), and static ones under 20 were 4% off (85, mostly measured at room temperature)."}, "notes": ["The indices and the reflectance, at normal incidence, hold well below the gap and above the vibrations, and the polarisability is by Clausius and Mossotti's relation. A single permittivity is a mean over directions, and the single index and the reflectance follow from the mean electronic permittivity. The principal indices are listed lowest first, and the birefringence is their spread.", "Tensors have x along a and y in the plane of a and b, and a Born tensor is that of the atom at its site's listed position, with a row for each direction of the field. An element's sites are numbered in the structure's order.", "The listed frequencies are harmonic, at Γ and transverse, with each degenerate set given once. Stability away from Γ wasn't calculated.", "The static permittivity is for a cell that keeps its shape, so it leaves out any part from a piezoelectric strain.", "The remaining notes are on the crystal's structure and ground state.", "The gap in r²SCAN is typically 20 to 30% too narrow, by our tests."], "values": {"static_permittivity": 8.53, "electronic_permittivity": 2.98, "ionic_permittivity": 5.55, "refractive_index": 1.73, "principal_refractive_indices": [1.72, 1.73, 1.73], "birefringence": 0.01, "reflectance_below_the_gap": 0.071, "electronic_polarisability_Å3_per_formula_unit": 16.1, "static_permittivity_tensor": [[7.06, 0, 0.06], [0, 9.22, 0], [0.06, 0, 9.3]], "electronic_permittivity_tensor": [[2.96, 0, 0], [0, 2.99, 0], [0, 0, 2.99]], "born_charges_e": [{"site": "Sr1", "mean": 2.48, "tensor": [[2.66, -0.01, 0.02], [-0.02, 2.29, -0.16], [0.05, -0.16, 2.5]]}, {"site": "Sr2", "mean": 2.45, "tensor": [[2.56, 0.02, 0], [0.06, 2.5, -0.28], [-0.03, -0.28, 2.29]]}, {"site": "Ga1", "mean": 2.52, "tensor": [[2.51, -0.01, 0.01], [0.02, 2.55, 0.11], [-0.04, 0.04, 2.51]]}, {"site": "Ga2", "mean": 2.72, "tensor": [[2.07, 0.02, -0.01], [0.1, 3.03, -0.01], [0.03, -0.01, 3.06]]}, {"site": "Si", "mean": 2.97, "tensor": [[2.75, 0.06, -0.05], [0.03, 3.06, -0.04], [-0.02, 0.07, 3.1]]}, {"site": "O1", "mean": -1.9, "tensor": [[-2.18, 0, 0.05], [-0.03, -1.79, -0.08], [0.01, -0.07, -1.72]]}, {"site": "O2", "mean": -1.78, "tensor": [[-2.17, 0.01, 0.04], [0.01, -1.55, -0.11], [0.05, -0.11, -1.61]]}, {"site": "O3", "mean": -1.88, "tensor": [[-1.71, 0.13, 0.08], [0.08, -2.21, -0.28], [0.09, -0.24, -1.72]]}, {"site": "O4", "mean": -1.86, "tensor": [[-1.66, -0.14, -0.11], [-0.16, -1.74, -0.3], [-0.04, -0.31, -2.19]]}, {"site": "O5", "mean": -1.89, "tensor": [[-1.57, 0.1, 0.06], [0.08, -1.63, -0.31], [-0.07, -0.36, -2.46]]}, {"site": "O6", "mean": -1.88, "tensor": [[-1.53, -0.04, -0.18], [0.08, -2.45, -0.35], [-0.17, -0.36, -1.65]]}, {"site": "O7", "mean": -1.97, "tensor": [[-1.73, -0.05, 0.08], [-0.08, -2.07, 0.64], [0.13, 0.63, -2.11]]}], "infrared_active_frequencies_cm-1": [72, 80, 86, 90, 115, 119, 122, 127, 131, 132, 135, 144, 147, 158, 171, 172, 179, 182, 186, 190, 192, 202, 218, 219, 224, 227, 233, 237, 248, 261, 272, 275, 275, 288, 307, 309, 324, 336, 336, 356, 378, 454, 460, 477, 490, 501, 506, 511, 520, 544, 551, 553, 566, 620, 621, 659, 683, 696, 698, 718, 725, 848, 865, 876, 911, 931, 932, 995, 996], "permittivity_that_each_adds": [0.01, 0.09, 0.0, 0.29, 0.26, 0.15, 0.09, 0.13, 0.27, 0.0, 0.1, 0.13, 0.01, 0.33, 0.03, 0.0, 0.01, 0.12, 0.0, 0.03, 0.15, 0.06, 0.35, 0.07, 0.05, 0.05, 0.05, 0.45, 0.43, 0.01, 0.06, 0.08, 0.04, 0.01, 0.2, 0.09, 0.01, 0.16, 0.21, 0.02, 0.1, 0.05, 0.02, 0.01, 0.02, 0.01, 0.01, 0.01, 0.11, 0.0, 0.0, 0.0, 0.03, 0.07, 0.0, 0.09, 0.09, 0.07, 0.0, 0.04, 0.01, 0.04, 0.02, 0.02, 0.04, 0.02, 0.03, 0.0, 0.06], "other_optical_frequencies_cm-1": [], "highest_polar_longitudinal_frequency_cm-1": 1033}, "structure": {"cell": {"a": 5.315, "b": 7.971, "c": 7.98, "beta": 90.33}, "sites": [["Sr", "2a", -0.0002, 0, 0.4043], ["Sr", "2a", 0.0168, 0.3218, 0.0779], ["Ga", "2a", 0.4714, 0.5239, 0.893], ["Ga", "2a", 0.4982, 0.6654, 0.2556], ["Si", "2a", 0.4515, 0.8078, 0.6088], ["O", "2a", 0.194, 0.0238, 0.1134], ["O", "2a", 0.2477, 0.3069, 0.3954], ["O", "2a", 0.2985, 0.3342, 0.8189], ["O", "2a", 0.3015, 0.5823, 0.087], ["O", "2a", 0.3097, 0.7487, 0.433], ["O", "2a", 0.3195, 0.9904, 0.6499], ["O", "2a", 0.3288, 0.6826, 0.7486]], "relaxed_in": "r²SCAN", "starting_structure": "a guess, made by putting other elements into another crystal's structure, and relaxing or resizing it with learned potentials"}, "ground_state": {"method": "r²SCAN", "program": "dft", "energy_above_hull_meV_per_atom": 0, "magnetic_order": "none"}, "notes_on_the_results": {"notes": ["Of the 5.55 that the ions add to the mean permittivity, 0.45 comes from the vibration at 237 cm⁻¹ (kinetic energy 69% O, 13% Ga and 12% Si). The lowest vibration that adds 0.1 or more is at 90 cm⁻¹ (73% Sr and 18% O), and adds 0.29. The polar vibrations' mean frequency, weighted by what each adds and taken over inverse squares, is 179 cm⁻¹. That leaves out those under 90 cm⁻¹, which together add only 0.10.", "The lowest optical vibration's kinetic energy is 89% Sr, and the highest one's 56% O and 44% Si."]}, "run_times": {"this_property": ["r²SCAN DFPT Γ-point phonons, permittivity and Born charges with their ground state (24 atoms, 24 k-points, further k-points of its own for the field's response): 2.2 min on 16 vCPUs (Intel Xeon)."]}}